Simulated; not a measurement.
{"material": "Pnma CuSbS₂(001) on Fm-3m PbS(111)", "family": "junctions of semiconductors and insulators", "design": {"substrate": "PbS", "film": "CuSbS2", "fit": 1}, "method": "One abrupt interface between two stoichiometric slabs in vacuum, at 0 K, with the film strained to the substrate. Indices are on the axes of each space group's standard setting. Each crystal was relaxed beforehand in r²SCAN+rVV10 in VASP. The learned potential PET-MAD ranked its faces and endings, and with D3 chose the arrangement, and but for magnetic metals and some other magnets set the film's thinning and inner displacements and each slab's far face, which DFT holds as they are. r²SCAN+rVV10 in our DFT code (PAW, 480 eV, dipole correction) relaxed up to 6 Å on each side of the interface, and the same atoms of each slab alone, for up to three pairs of endings. The values are those of the pair with the highest work of separation less the cost of its two cuts, which is the potential's less what the bare slabs gain in DFT. Band edges are those of the unstrained bulk crystals in HSE06, plus any spin–orbit shift, lined up by the atoms' potentials in each slab's middle, and followed to the interface along any field there. The spin–orbit shifts of PbS are HSE06's own, on that build. They're how far the whole zone's edges move, against the mean potential, when the coupling is turned on. The spin–orbit shifts of CuSbS₂ are from r²SCAN in VASP. For CuSbS₂, VASP's first run ended with a residual of over 0.02 in its density, so the shifts are a second's, which left the kinetic energy's density unmixed.", "check_against_measurements": {"summary": "The valence offsets were compared with published measurements on 103 pairs, whatever face was measured, and the conduction offsets on 40, many of them derived from measured gaps. They were 0.91 and 0.93 eV off (root mean square). Half of the valence offsets were within 0.38 eV, but 19 missed by over 1 eV, and the worst by 3.9 eV. Sorted afterwards, those with a face that is said to be made neutral by a partly filled plane, or with a warning of a field, did no better than predicting no change, and those with a gap of over 6 eV were about 1.2 eV off. The work and the dipole are unchecked. About a fifth of the library was added after this comparison: most of its magnets, ordered alloys and semimetals, every crystal of over 24 atoms, and those with Pr, Nd or a noble gas.", "properties": {"valence offset": {"bar": "missed, with a mean error in a change of 0.92 eV, against a bar of 0.35 and 1.76 for predicting no change", "least_change_taken_as_resolved": "0.95 eV"}, "conduction offset": {"bar": "missed, with a mean error in a change of 0.70 eV, against a bar of 0.35 and 1.42 for predicting no change", "least_change_taken_as_resolved": "0.95 eV"}}}, "known_limit": "Our DFT code often warns that a k-mesh, which is shifted off Γ, lacks the crystal's symmetry. For 107 bulk crystals with that warning, the HSE06 gaps were within 0.1 eV of VASP's. Its effect on the slabs is untested.", "warnings": ["Nothing tests how far the two crystals would react in time, or whether this interface could be grown. Other faces, endings or oxygen contents can give very different values."], "caution": "Some of these results are doubtful; see the notes after them.", "substrate": {"formula": "PbS", "space_group": "Fm-3m", "lattice_lengths_A": [5.944, 5.944, 5.944], "face": "(111)", "cells_in_the_ending": 2, "outer_planes_before_relaxing": "Pb, S₂ at 1.7 Å", "on_the_relaxed_bare_face": "each element's outermost atom lies at a depth of 0.0 Å for Pb and 1.3 Å for S", "hse06_gap_eV": 0.3, "r2scan_rvv10_gap_without_spin_orbit_coupling_eV": 0.59, "spin_orbit_coupling_included": true, "bare_ionisation_energy_eV": 4.0, "bare_electron_affinity_eV": 3.7}, "film": {"formula": "CuSbS2", "space_group": "Pnma", "lattice_lengths_A": [6.042, 3.769, 14.415], "face": "(001)", "cells_in_the_ending": 1, "outer_planes_before_relaxing": "Sb, S at 0.5 Å, CuS at 1.6 Å", "on_the_relaxed_bare_face": "each element's outermost atom lies at a depth of 0.0 Å for Sb, 0.4 Å for S and 1.5 Å for Cu", "note": "The lattice lengths are the unstrained crystal's, and the bare levels the strained film's.", "hse06_gap_eV": 1.6, "r2scan_rvv10_gap_without_spin_orbit_coupling_eV": 1.0, "spin_orbit_coupling_included": true, "bare_ionisation_energy_eV": 5.15, "bare_electron_affinity_eV": 3.56}, "fit": "4 cells of CuSbS₂(001) on 6 of PbS(111), with [1-10] along [1-21], in 91.8 Å² and 212 atoms; the film is strained by +4.3% and −3.4% in the plane and +0.7% along its normal", "values": {"valence_offset_eV": -0.96, "conduction_offset_eV": 0.33, "work_of_separation_J_per_m2": 0.32, "shortest_distance_across_A": 3.32, "interface_dipole_eV": 0.18, "alignment": "straddling (type I), with the lower conduction edge in PbS and the higher valence edge in PbS"}, "standard_errors": {"work_of_separation_J_per_m2": 0.02, "valence_offset_eV": 0.25, "conduction_offset_eV": 0.25, "interface_dipole_eV": 0.4, "shortest_distance_across_A": 0.04}, "definitions": {"valence_offset_eV": "The film's valence edge less the substrate's.", "conduction_offset_eV": "The film's conduction edge less the substrate's.", "work_of_separation_J_per_m2": "The energy to part the interface into two relaxed slabs, with the film still strained.", "shortest_distance_across_A": "The shortest distance between an atom of the substrate and one of the film.", "interface_dipole_eV": "How far joining raises the film's levels against the substrate's, from where a common vacuum level puts them.", "standard_errors": "Rough allowances for tied endings, a field in a slab, charge in r²SCAN's bands or a semimetal's gap on the k-mesh. They aren't statistical, and leave out the method's own error."}, "search": ["the learned potential PET-MAD, with D3's dispersion, relaxed 32 placings of 2 pairs of endings, and has a work of separation of 0.38 J/m² for this one", "PbS(111) is made neutral by a partly filled outer plane, and ends, before relaxing and in 2 cells of its face, in Pb, S₂ at 1.7 Å", "CuSbS₂ ends, before relaxing and in one cell of its face, in Sb, S at 0.5 Å, CuS at 1.6 Å"], "other_endings": ["in the same DFT with CuSbS₂ ending in CuS, S at 1.2 Å, Sb at 1.7 Å, which ranks 0.04 J/m² behind: valence offset −1.46 eV, conduction offset −0.17 eV, dipole +0.98 eV and work of separation 0.28 J/m², with a bare ionisation energy of 6.45 eV for CuSbS₂ and S–Pb nearest across (its joined cell's furthest atom, of S, moved 1.01 Å; less sure, for charge in r²SCAN's own bands and states deep in a bare slab's gap)", "another pair of endings ties with the first, in this ranking or in the potential's alone, so its values could have come first"], "bonding": "shortest distance across 3.32 Å (Sb–Pb, the film's atom first); contacts within 1.17 times their covalent radii and 0.7 Å of both atoms' shortest: Sb–Pb 2.2 per nm² at 3.32–3.33 Å", "structure": {"cell_A": [[0.0, 7.28, 0.0], [-12.61, 0.0, 0.0], [0.0, 0.0, 67.2]], "symbols": "Pb S S Pb Pb S S Pb Pb S S Pb Pb S S Pb Pb S S Pb Pb S S Pb Pb S S Pb Pb S S Pb Pb S S Pb Pb S S Pb Pb S S Pb Pb S S Pb Pb S S Pb Pb S S Pb Pb S S Pb Pb S S Pb Pb S S Pb Pb S S Pb Pb S S Pb Pb S S Pb Pb S S Pb Sb S Cu S S Cu S Sb Sb S Cu S S Cu S Sb Sb S Cu S S Cu S Sb Sb S Cu S S Cu S Sb Sb S Cu S S Cu S Sb Sb S Cu S S Cu S Sb Sb S Cu S S Cu S Sb Sb S Cu S S Cu S Sb Sb S Cu S S Cu S Sb Sb S Cu S S Cu S Sb Sb S Cu S S Cu S Sb Sb S Cu S S Cu S Sb Sb S Cu S S Cu S Sb Sb S Cu S S Cu S Sb Sb S Cu S S Cu S Sb Sb S Cu S S Cu S Sb", "substrate_atoms": 84, "positions_from_the_learned_potential_A": [[-6.3, 6.24, 7.22], [-8.41, 5.03, 8.53], [-6.31, 1.09, 8.74], [-8.41, 0.05, 10.37], [-6.3, 3.64, 10.37], [-6.31, 5.99, 12.14], [-8.41, 2.51, 12.04], [-6.3, 1.21, 13.82], [-8.41, 4.85, 13.82], [-8.41, 0.0, 15.54], [-6.3, 3.64, 15.54], [-8.41, 2.43, 17.25], [-6.3, 6.07, 17.25], [-6.3, 1.21, 18.97], [-8.41, 4.85, 18.97], [-6.3, 3.64, 20.68], [-8.41, 0.0, 20.68], [-8.41, 2.43, 22.4], [-6.3, 6.07, 22.4], [-8.41, 4.85, 24.12], [-6.3, 1.21, 24.12], [-6.31, 3.68, 25.74], [-8.41, 7.21, 25.85], [-6.29, 6.1, 27.59], [-8.4, 2.38, 27.62], [-8.29, 4.79, 29.24], [-6.31, 1.25, 29.17], [-6.29, 3.46, 30.77], [-2.1, 6.24, 7.22], [-4.2, 5.03, 8.53], [-2.11, 1.09, 8.74], [-4.21, 0.05, 10.37], [-2.1, 3.64, 10.37], [-2.1, 5.99, 12.14], [-4.2, 2.51, 12.04], [-2.1, 1.21, 13.82], [-4.2, 4.85, 13.82], [-4.2, 0.0, 15.54], [-2.1, 3.64, 15.54], [-4.2, 2.43, 17.25], [-2.1, 6.07, 17.25], [-2.1, 1.21, 18.97], [-4.2, 4.85, 18.97], [-2.1, 3.64, 20.68], [-4.2, 0.0, 20.68], [-4.2, 2.43, 22.4], [-2.1, 6.07, 22.4], [-4.2, 4.85, 24.12], [-2.1, 1.21, 24.12], [-2.1, 3.7, 25.77], [-4.18, 7.24, 25.81], [-2.09, 6.04, 27.54], [-4.25, 2.36, 27.56], [-4.23, 4.68, 29.41], [-2.13, 1.23, 29.11], [-2.12, 3.35, 30.6], [-10.5, 6.24, 7.22], [-12.61, 5.03, 8.53], [-10.51, 1.09, 8.74], [-0.0, 0.05, 10.37], [-10.5, 3.64, 10.37], [-10.51, 5.99, 12.14], [-12.61, 2.51, 12.04], [-10.51, 1.21, 13.82], [-12.61, 4.85, 13.82], [0.0, 0.0, 15.54], [-10.51, 3.64, 15.54], [0.0, 2.43, 17.25], [-10.51, 6.07, 17.25], [-10.51, 1.21, 18.97], [-12.61, 4.85, 18.97], [-10.51, 3.64, 20.68], [0.0, 0.0, 20.68], [0.0, 2.43, 22.4], [-10.51, 6.07, 22.4], [0.0, 4.85, 24.12], [-10.51, 1.21, 24.12], [-10.51, 3.75, 25.81], [-12.61, 7.2, 25.85], [-10.49, 6.1, 27.53], [-12.57, 2.37, 27.61], [-0.05, 4.74, 29.28], [-10.49, 1.45, 29.32], [-10.45, 3.79, 30.63], [-3.15, 1.58, 59.98], [-5.14, 5.42, 59.6], [-6.29, 7.06, 58.5], [-5.15, 1.75, 58.38], [-6.73, 6.33, 56.37], [-4.71, 2.5, 56.29], [-3.56, 0.85, 55.19], [-4.8, 6.04, 54.7], [-4.63, 2.57, 52.85], [-5.86, 0.48, 52.36], [-4.72, 6.1, 51.24], [-2.71, 2.29, 51.17], [-4.28, 6.83, 49.13], [-3.14, 1.55, 49.05], [-4.29, 3.21, 47.94], [-6.21, 7.11, 47.45], [-3.22, 1.49, 45.59], [-5.14, 5.4, 45.11], [-6.28, 7.06, 43.99], [-5.15, 1.77, 43.91], [-6.72, 6.32, 41.87], [-4.71, 2.5, 41.8], [-3.56, 0.85, 40.68], [-4.8, 6.04, 40.19], [-4.63, 2.57, 38.33], [-5.86, 0.48, 37.85], [-4.72, 6.1, 36.75], [-2.72, 2.29, 36.66], [-4.34, 6.93, 34.68], [-3.18, 1.6, 34.53], [-4.27, 3.27, 33.39], [-6.29, 7.07, 33.01], [-6.3, 3.4, 59.98], [-8.29, 7.24, 59.6], [-9.45, 1.6, 58.5], [-8.31, 3.57, 58.38], [-9.88, 0.87, 56.37], [-7.86, 4.32, 56.29], [-6.71, 2.67, 55.19], [-7.95, 0.58, 54.7], [-7.78, 4.39, 52.85], [-9.01, 2.3, 52.36], [-7.87, 0.64, 51.24], [-5.86, 4.11, 51.17], [-7.43, 1.37, 49.13], [-6.3, 3.37, 49.05], [-7.44, 5.03, 47.94], [-9.36, 1.65, 47.45], [-6.37, 3.31, 45.59], [-8.29, 7.22, 45.11], [-9.44, 1.59, 43.99], [-8.3, 3.59, 43.91], [-9.87, 0.86, 41.87], [-7.86, 4.32, 41.8], [-6.71, 2.67, 40.68], [-7.95, 0.58, 40.19], [-7.78, 4.39, 38.33], [-9.01, 2.3, 37.85], [-7.86, 0.64, 36.73], [-5.86, 4.1, 36.65], [-7.43, 1.4, 34.64], [-6.28, 3.37, 34.52], [-7.46, 5.02, 33.45], [-9.44, 1.49, 33.01], [-9.45, 5.22, 59.98], [-11.44, 1.78, 59.6], [-12.6, 3.42, 58.5], [-11.46, 5.39, 58.38], [-0.42, 2.69, 56.37], [-11.01, 6.14, 56.29], [-9.87, 4.49, 55.19], [-11.1, 2.4, 54.7], [-10.94, 6.21, 52.85], [-12.17, 4.12, 52.36], [-11.02, 2.46, 51.24], [-9.01, 5.93, 51.17], [-10.59, 3.19, 49.13], [-9.45, 5.19, 49.05], [-10.59, 6.85, 47.94], [-12.51, 3.47, 47.45], [-9.52, 5.13, 45.59], [-11.44, 1.76, 45.11], [-12.59, 3.41, 43.99], [-11.45, 5.41, 43.91], [-0.42, 2.68, 41.87], [-11.01, 6.14, 41.8], [-9.87, 4.49, 40.68], [-11.1, 2.4, 40.19], [-10.94, 6.21, 38.33], [-12.17, 4.12, 37.85], [-11.02, 2.45, 36.76], [-9.02, 5.92, 36.66], [-10.54, 3.17, 34.66], [-9.48, 5.17, 34.53], [-10.64, 6.75, 33.37], [-0.0, 3.37, 33.18], [-12.6, 7.04, 59.98], [-1.98, 3.6, 59.6], [-3.14, 5.24, 58.5], [-2.0, 7.21, 58.38], [-3.57, 4.51, 56.37], [-1.55, 0.68, 56.29], [-0.41, 6.31, 55.19], [-1.65, 4.22, 54.7], [-1.48, 0.75, 52.85], [-2.71, 5.94, 52.36], [-1.57, 4.28, 51.24], [-12.17, 0.47, 51.17], [-1.13, 5.01, 49.13], [-12.6, 7.01, 49.05], [-1.14, 1.39, 47.94], [-3.05, 5.29, 47.45], [-0.07, 6.95, 45.59], [-1.99, 3.58, 45.11], [-3.13, 5.23, 43.99], [-1.99, 7.23, 43.91], [-3.57, 4.5, 41.87], [-1.55, 0.68, 41.8], [-0.41, 6.31, 40.68], [-1.65, 4.22, 40.19], [-1.48, 0.75, 38.33], [-2.71, 5.94, 37.85], [-1.57, 4.27, 36.78], [-12.16, 0.46, 36.67], [-1.16, 5.07, 34.7], [-12.57, 6.99, 34.55], [-1.17, 1.32, 33.48], [-3.11, 5.39, 33.07]], "relaxed_positions_A": [[-6.3, 6.24, 7.22], [-8.41, 5.03, 8.53], [-6.31, 1.09, 8.74], [-8.41, 0.05, 10.37], [-6.3, 3.64, 10.37], [-6.31, 5.99, 12.14], [-8.41, 2.51, 12.04], [-6.3, 1.21, 13.82], [-8.41, 4.85, 13.82], [-8.41, 0.0, 15.54], [-6.3, 3.64, 15.54], [-8.41, 2.43, 17.25], [-6.3, 6.07, 17.25], [-6.3, 1.21, 18.97], [-8.41, 4.85, 18.97], [-6.3, 3.64, 20.68], [-8.41, 0.0, 20.68], [-8.41, 2.43, 22.4], [-6.3, 6.07, 22.4], [-8.41, 4.85, 24.12], [-6.3, 1.21, 24.12], [-6.31, 3.68, 25.77], [-8.41, 7.22, 25.87], [-6.29, 6.07, 27.55], [-8.39, 2.37, 27.6], [-8.29, 4.82, 29.26], [-6.3, 1.21, 29.17], [-6.32, 3.42, 30.74], [-2.1, 6.24, 7.22], [-4.2, 5.03, 8.53], [-2.11, 1.09, 8.74], [-4.21, 0.05, 10.37], [-2.1, 3.64, 10.37], [-2.1, 5.99, 12.14], [-4.2, 2.51, 12.04], [-2.1, 1.21, 13.82], [-4.2, 4.85, 13.82], [-4.2, 0.0, 15.54], [-2.1, 3.64, 15.54], [-4.2, 2.43, 17.25], [-2.1, 6.07, 17.25], [-2.1, 1.21, 18.97], [-4.2, 4.85, 18.97], [-2.1, 3.64, 20.68], [-4.2, 0.0, 20.68], [-4.2, 2.43, 22.4], [-2.1, 6.07, 22.4], [-4.2, 4.85, 24.12], [-2.1, 1.21, 24.12], [-2.1, 3.71, 25.8], [-4.18, 7.25, 25.83], [-2.09, 6.04, 27.49], [-4.25, 2.34, 27.56], [-4.26, 4.71, 29.45], [-2.13, 1.23, 29.16], [-2.11, 3.4, 30.55], [-10.5, 6.24, 7.22], [-12.61, 5.03, 8.53], [-10.51, 1.09, 8.74], [-0.0, 0.05, 10.37], [-10.5, 3.64, 10.37], [-10.51, 5.99, 12.14], [-12.61, 2.51, 12.04], [-10.51, 1.21, 13.82], [-12.61, 4.85, 13.82], [0.0, 0.0, 15.54], [-10.51, 3.64, 15.54], [0.0, 2.43, 17.25], [-10.51, 6.07, 17.25], [-10.51, 1.21, 18.97], [-12.61, 4.85, 18.97], [-10.51, 3.64, 20.68], [0.0, 0.0, 20.68], [0.0, 2.43, 22.4], [-10.51, 6.07, 22.4], [0.0, 4.85, 24.12], [-10.51, 1.21, 24.12], [-10.51, 3.74, 25.83], [-12.61, 7.21, 25.88], [-10.48, 6.1, 27.51], [-12.56, 2.37, 27.6], [-0.04, 4.78, 29.29], [-10.49, 1.43, 29.32], [-10.43, 3.79, 30.58], [-3.17, 1.56, 59.98], [-5.16, 5.4, 59.6], [-6.32, 7.04, 58.5], [-5.18, 1.73, 58.38], [-6.75, 6.31, 56.37], [-4.73, 2.48, 56.29], [-3.58, 0.83, 55.19], [-4.82, 6.03, 54.7], [-4.65, 2.55, 52.85], [-5.88, 0.46, 52.36], [-4.74, 6.08, 51.24], [-2.73, 2.27, 51.17], [-4.3, 6.82, 49.13], [-3.17, 1.53, 49.05], [-4.31, 3.19, 47.94], [-6.23, 7.09, 47.45], [-3.24, 1.47, 45.59], [-5.16, 5.38, 45.1], [-6.31, 7.04, 43.99], [-5.17, 1.75, 43.91], [-6.74, 6.3, 41.87], [-4.73, 2.49, 41.79], [-3.58, 0.83, 40.68], [-4.82, 6.03, 40.19], [-4.65, 2.55, 38.33], [-5.88, 0.46, 37.85], [-4.75, 6.09, 36.72], [-2.73, 2.27, 36.66], [-4.32, 6.91, 34.65], [-3.17, 1.6, 34.52], [-4.29, 3.25, 33.4], [-6.28, 7.06, 33.01], [-6.32, 3.38, 59.98], [-8.31, 7.22, 59.6], [-9.47, 1.58, 58.5], [-8.33, 3.55, 58.38], [-9.9, 0.85, 56.37], [-7.88, 4.3, 56.29], [-6.74, 2.65, 55.19], [-7.97, 0.57, 54.7], [-7.81, 4.37, 52.85], [-9.04, 2.28, 52.36], [-7.89, 0.62, 51.24], [-5.88, 4.09, 51.17], [-7.46, 1.36, 49.13], [-6.32, 3.35, 49.05], [-7.46, 5.01, 47.94], [-9.38, 1.63, 47.45], [-6.39, 3.29, 45.59], [-8.31, 7.2, 45.1], [-9.46, 1.58, 43.99], [-8.32, 3.57, 43.91], [-9.9, 0.84, 41.87], [-7.88, 4.31, 41.79], [-6.74, 2.65, 40.68], [-7.97, 0.57, 40.19], [-7.81, 4.37, 38.33], [-9.04, 2.28, 37.85], [-7.89, 0.63, 36.7], [-5.87, 4.09, 36.66], [-7.42, 1.41, 34.62], [-6.29, 3.39, 34.53], [-7.46, 5.03, 33.44], [-9.44, 1.49, 33.0], [-9.47, 5.2, 59.98], [-11.46, 1.76, 59.6], [-12.62, 3.4, 58.5], [-11.48, 5.37, 58.38], [-0.44, 2.67, 56.37], [-11.03, 6.12, 56.29], [-9.89, 4.47, 55.19], [-11.13, 2.39, 54.7], [-10.96, 6.19, 52.85], [-12.19, 4.1, 52.36], [-11.05, 2.44, 51.24], [-9.04, 5.91, 51.17], [-10.61, 3.18, 49.13], [-9.47, 5.17, 49.05], [-10.61, 6.83, 47.94], [-12.53, 3.45, 47.45], [-9.55, 5.11, 45.59], [-11.47, 1.74, 45.1], [-12.61, 3.4, 43.99], [-11.47, 5.4, 43.91], [-0.44, 2.66, 41.87], [-11.03, 6.13, 41.79], [-9.89, 4.47, 40.68], [-11.13, 2.39, 40.19], [-10.96, 6.19, 38.33], [-12.19, 4.1, 37.85], [-11.04, 2.45, 36.72], [-9.03, 5.91, 36.65], [-10.55, 3.17, 34.63], [-9.48, 5.19, 34.53], [-10.65, 6.75, 33.36], [-0.01, 3.35, 33.14], [-12.63, 7.02, 59.98], [-2.01, 3.58, 59.6], [-3.16, 5.22, 58.5], [-2.02, 7.19, 58.38], [-3.6, 4.49, 56.37], [-1.58, 0.66, 56.29], [-0.43, 6.29, 55.19], [-1.67, 4.21, 54.7], [-1.5, 0.73, 52.85], [-2.73, 5.92, 52.36], [-1.59, 4.26, 51.24], [-12.19, 0.45, 51.17], [-1.15, 5.0, 49.13], [-12.62, 6.99, 49.05], [-1.16, 1.37, 47.94], [-3.08, 5.27, 47.45], [-0.09, 6.93, 45.59], [-2.01, 3.56, 45.1], [-3.15, 5.22, 43.99], [-2.02, 7.22, 43.91], [-3.59, 4.48, 41.87], [-1.58, 0.67, 41.79], [-0.43, 6.29, 40.68], [-1.67, 4.21, 40.19], [-1.5, 0.73, 38.33], [-2.73, 5.92, 37.85], [-1.6, 4.26, 36.74], [-12.17, 0.45, 36.67], [-1.16, 5.06, 34.66], [-12.57, 6.99, 34.57], [-1.16, 1.3, 33.48], [-3.12, 5.34, 33.04]], "largest_force_eV_per_A": 0.039}, "notes_on_the_results": {"warnings": ["PbS's bare levels, and so the dipole, are those of its partly filled plane, and may be far from a real surface's. So may the line-up, where the crystals hardly bond.", "Spin–orbit coupling may close or invert PbS's gap, so its edges may be out by a few tenths of an eV.", "The comparison with measurements had no search of the whole zone, and took every spin–orbit shift from r²SCAN, so it doesn't test how the edges of PbS are found here."]}, "run_times": ["structure search with the learned potential PET-MAD and D3 (212 atoms): 457 s on 16 vCPUs (AMD EPYC).", "r²SCAN+rVV10 potentials and edges of a bulk crystal in our DFT code, 2 runs (2 to 16 atoms): 5 to 7 s each on 16 vCPUs (AMD EPYC).", "HSE06 band edges of a bulk crystal in our DFT code, 2 runs (2 to 16 atoms): 8 to 11 s each on 16 vCPUs (AMD EPYC).", "r²SCAN+rVV10 relaxation of a slab in our DFT code, 5 runs (84 to 212 atoms): 158 to 1,834 s each on 16 vCPUs (Intel Xeon).", "r²SCAN+rVV10 single point of a slab in our DFT code, 5 runs (84 to 212 atoms): 129 to 880 s each on 16 vCPUs (Intel Xeon).", "HSE06 band edges of PbS, at listed points and over the zone, in our DFT code (2 atoms): 9 s on 16 vCPUs (AMD EPYC).", "HSE06 band edges of PbS over the zone, without and with spin–orbit coupling, each started from r²SCAN, in our DFT code (2 atoms): 54 s on 16 vCPUs (Intel Xeon).", "HSE06 band edges of CuSbS₂, at listed points and over the zone, in our DFT code (16 atoms): 25 s on 16 vCPUs (AMD EPYC)."]}